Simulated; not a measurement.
{"formula": "Ra4GdIr3O12", "space_group": "R-3m", "property": "magnetic ground state among collinear orders", "method": {"name": "r²SCAN", "program": "The DFT code, and the DFT code for spin–orbit coupling, in r²SCAN's locally collinear form", "known_error": "On compounds whose moments are Gd's in our tests, it told rightly whether a magnet has a net moment or is an antiferromagnet in 74 of 88, and gave a net moment to 14 of the 68 antiferromagnets."}, "notes": ["The moments are spins alone, and a site's is that within a sphere whose radius is about 0.4 of its atom's shortest bond. That holds only a third to three quarters of a 4d or 5d ion's spin.", "A label such as Ir2 counts that element's sites, in the structure's order.", "The values with spin–orbit coupling rest on a further run, with no atom moved and the spins started along c. All the others leave it out.", "Nearly all the compounds of Ra from which the hull is built are copies of like elements' compounds, so a missing competing phase is likelier than usual.", "The ground state's two gaps alone don't show whether spin–orbit coupling has inverted the bands.", "Without a U, r²SCAN can turn an insulating oxide or halide with moments into a metal.", "The magnetic orders were compared without spin–orbit coupling, which is strong on Ir, and can change which is lowest.", "r²SCAN can give a metal moments that are too large, or that the real one lacks, and can choose the wrong order."], "caution": "Some of these results are doubtful; see the notes after them.", "structure": {"cell": {"a": 5.996, "c": 29.537}, "sites": [["Ra", "6c", 0, 0, 0.1291], ["Ra", "6c", 0, 0, 0.2864], ["Gd", "3a", 0, 0, 0], ["Ir", "3b", 0, 0, 0.5], ["Ir", "6c", 0, 0, 0.4141], ["O", "18h", 0.1537, 0.8463, 0.4576], ["O", "18h", 0.1556, 0.8444, 0.6231]], "relaxed_in": "r²SCAN", "starting_structure": "a guess, made by putting other elements into another crystal's structure, with its cell estimated from like compounds, by learned potentials and a fit to DFT's volumes"}, "values": {"magnetic_order": "antiferromagnetic", "kind_of_order_is_decided_in_this_method": null, "net_moment_μB_per_formula_unit": 0.0, "site_moments_μB": {"Gd": [6.82, -6.82], "Ir2": [0.47, -0.47], "O2": [0.1, -0.1], "O1": [0.06, -0.06]}, "with_spin_orbit": {"sizes_of_spin_moments_μB": {"Gd": 6.79, "Ir": {"from": 0.0, "to": 0.47}}}, "without_it_on_the_same_k_points": {"sizes_of_spin_moments_μB": {"Gd": 6.82, "Ir": {"from": 0.0, "to": 0.47}}}, "list_of_orders": [{"order": "the ground state's order (spins opposed in all of the Ir2–Ir2 pairs at 5.06 Å, none at 5.90 Å, none of the Gd–Gd pairs at 6.00 Å and all of the Gd–Ir2 pairs at 4.21 Å)", "energy_meV_per_magnetic_atom": -25}, {"order": "spins opposed in none of the Ir2–Ir2 pairs at 5.06 Å, none at 5.90 Å, none of the Gd–Gd pairs at 6.00 Å and all of the Gd–Ir2 pairs at 4.21 Å (0.4 μB on Ir)", "energy_meV_per_magnetic_atom": 0}, {"order": "spins opposed in none of the Ir2–Ir2 pairs at 5.06 Å, none at 5.90 Å, 2/3 of the Gd–Gd pairs at 6.00 Å and half of the Gd–Ir2 pairs at 4.21 Å (0.4 μB on Ir)", "energy_meV_per_magnetic_atom": 23}]}, "ground_state": {"method": "r²SCAN", "program": "The DFT code, and the DFT code for spin–orbit coupling, in r²SCAN's locally collinear form", "energy_above_hull_meV_per_atom": 0}, "notes_on_the_results": {"notes": ["By their coarse meshes of k-points, the list's energies can be several meV off.", "The crystal's relaxation began in space group C2/m with 20 atoms in the primitive cell, and ended within 0.03 Å of the higher symmetry of space group R-3m.", "Spins are parallel out to 10.39 Å, and opposed in all of the Gd–Gd pairs at 10.44 Å and in none at 11.99 Å. The spins form alternating (001) layers, 9.8 Å apart.", "This is the lowest state found from 11 collinear starts. The list's distances and energies, per Gd, are from rougher runs with fewer k-points, on the structure relaxed from parallel spins. With the two compared states relaxed and with the full k-points, this state lies 25 meV per Gd below the state that parallel spins led to. Some spins of a parallel start turned over by themselves, so there is no relaxed parallel state to compare with. The list leaves out further states, from +31 up.", "The ground state's Fermi level lies about 0.3 eV below a gap of about 0.4 eV, with 4 holes between them for every 40 atoms.", "The run with the coupling has a gap of 0.08 eV, and the ground state has none without it, where one under 0.05 eV counts as none.", "With spin–orbit coupling, Ir's spin density can point many ways within each atom, and r²SCAN has no unique form for that. The run with it takes the locally collinear form, which follows the spin's direction at each point. The gap and Ir's spin can depend strongly on that choice, and on the code. The projected form, which is the DFT code's default and takes only the spin along one axis, tends to give narrower gaps, and the multicollinear form wider ones. None is known to be the most accurate.", "The integral of the spin density's size, whatever its direction, is 9.42 μB per formula unit with the coupling and 9.49 without it."]}}